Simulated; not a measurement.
{"series": "Wet etching of SiH₃–SiH₃ by water", "what_changes": "the number of explicit waters", "about": "These values are gathered from the members' own records, and the series may have further members that aren't given here. A pair of members is compared in the methods that have both. The methods disagree on it if two put it in opposite orders, each by more than any stated margin, and it's otherwise too close to tell if one is within that margin. Signs are counted likewise. A percentage is null where the mean size is within the margin. Agreement between methods doesn't show that they're right.", "quantities": [{"quantity": "the free-energy barrier at 25 °C, in kJ/mol, as the largest rise from the separate reactants, their complex or an intermediate", "methods_and_checks": ["Each cluster is a free molecule, whose name gives the bond that breaks after a dash, or as atoms 1 and 2 of its SMILES, and one step's rate isn't a film's etch rate. The functionals' values are def2-TZVPD single points by PySCF 2.15.1, in SMD water unless another continuum is named, on B3LYP-D4's structures, which a learned potential proposed, and with B3LYP-D4's vibrations. Any CCSD(T) is Psi4 1.11's DLPNO, with MP2's correction to the basis limit and ωB97M-V's solvation. The separate reactants are the cluster alone, and the etchant with its waters, each at 1 mol/L but for water, which is pure. Every method's barrier is along the path whose top is the lowest found by ωB97M-V, though it may start from a minimum beside that path, and every method's highest free energy is on that same path, which needn't be the lowest by the other methods. These calculations missed their check against measurements. ωB97M-V's barriers are 13 kJ/mol (17%) off on average for molecules in water, and order 49 of 53 clearly different pairs rightly, but its differences are about as far off as the measured ones are large. Against films' etch rates it's 27 kJ/mol (30%) off for Si, Ge and their compounds, and 44 (54%) too low for metals' oxides. It orders only 24 of 35 clear pairs of films rightly, and wrongly makes nitride faster than silica in dilute HF, and Ge slower than Si in H₂O₂."], "members": [{"member": "no further water molecules", "note": "Direct. Its record lists a doubt.", "ωB97M-V": 174.1, "PBE0-D3(BJ)": 174.6, "r²SCAN-D4": 173.5, "LC-ωPBE-D3(BJ)": 191.1, "CCSD(T)": 186.3, "ωB97M-V in C-PCM": 177.0}, {"member": "1 further water molecule", "note": "Direct.", "ωB97M-V": 154.2, "PBE0-D3(BJ)": 152.2, "r²SCAN-D4": 149.9, "LC-ωPBE-D3(BJ)": 169.0, "CCSD(T)": 167.2, "ωB97M-V in C-PCM": 157.3}, {"member": "2 further water molecules", "note": "Direct.", "ωB97M-V": 145.6, "PBE0-D3(BJ)": 141.5, "r²SCAN-D4": 138.5, "LC-ωPBE-D3(BJ)": 160.6, "CCSD(T)": 160.6, "ωB97M-V in C-PCM": 155.6}, {"member": "3 further water molecules", "note": "Direct.", "ωB97M-V": 132.0, "PBE0-D3(BJ)": 127.3, "r²SCAN-D4": 124.6, "LC-ωPBE-D3(BJ)": 141.9, "CCSD(T)": 149.2, "ωB97M-V in C-PCM": 143.1}, {"member": "4 further water molecules", "note": "Associative.", "ωB97M-V": 127.1, "PBE0-D3(BJ)": 123.1, "r²SCAN-D4": 120.4, "LC-ωPBE-D3(BJ)": 137.6, "CCSD(T)": 143.1, "ωB97M-V in C-PCM": 140.3}, {"member": "6 further water molecules", "note": "Associative.", "ωB97M-V": 120.1, "PBE0-D3(BJ)": 115.3, "r²SCAN-D4": 113.6, "LC-ωPBE-D3(BJ)": 130.4, "CCSD(T)": 136.1, "ωB97M-V in C-PCM": 128.2}], "agreement": {"margin": 4.0, "all methods": {"on_each_member's_sign": {"agree": 6, "disagree": 0}, "on_each_pair's_order": {"agree": 13, "disagree": 0, "too_close_to_tell": 2}}, "PBE0-D3(BJ) against ωB97M-V": {"on_each_member's_sign": {"agree": 6, "disagree": 0}, "on_each_pair's_order": {"agree": 15, "disagree": 0}, "mean_difference": -3.18, "mean_absolute_difference_as_percent_of_the_mean_size": 2.4, "mean_absolute_difference_in_changes_between_members_as_percent_of_their_mean_size": 9.5}, "r²SCAN-D4 against ωB97M-V": {"on_each_member's_sign": {"agree": 6, "disagree": 0}, "on_each_pair's_order": {"agree": 15, "disagree": 0}, "mean_difference": -5.43, "mean_absolute_difference_as_percent_of_the_mean_size": 3.8, "mean_absolute_difference_in_changes_between_members_as_percent_of_their_mean_size": 11.7}, "LC-ωPBE-D3(BJ) against ωB97M-V": {"on_each_member's_sign": {"agree": 6, "disagree": 0}, "on_each_pair's_order": {"agree": 15, "disagree": 0}, "mean_difference": 12.9, "mean_absolute_difference_as_percent_of_the_mean_size": 9.1, "mean_absolute_difference_in_changes_between_members_as_percent_of_their_mean_size": 14.8}, "CCSD(T) against ωB97M-V": {"on_each_member's_sign": {"agree": 6, "disagree": 0}, "on_each_pair's_order": {"agree": 15, "disagree": 0}, "mean_difference": 14.9, "mean_absolute_difference_as_percent_of_the_mean_size": 10.5, "mean_absolute_difference_in_changes_between_members_as_percent_of_their_mean_size": 9.6}, "ωB97M-V in C-PCM against ωB97M-V": {"on_each_member's_sign": {"agree": 6, "disagree": 0}, "on_each_pair's_order": {"agree": 13, "disagree": 0, "too_close_to_tell": 2}, "mean_difference": 8.07, "mean_absolute_difference_as_percent_of_the_mean_size": 5.7, "mean_absolute_difference_in_changes_between_members_as_percent_of_their_mean_size": 21.2}}}, {"quantity": "the path's highest free energy above the separate reactants at 25 °C, in kJ/mol", "methods_and_checks": ["Each cluster is a free molecule, whose name gives the bond that breaks after a dash, or as atoms 1 and 2 of its SMILES, and one step's rate isn't a film's etch rate. The functionals' values are def2-TZVPD single points by PySCF 2.15.1, in SMD water unless another continuum is named, on B3LYP-D4's structures, which a learned potential proposed, and with B3LYP-D4's vibrations. Any CCSD(T) is Psi4 1.11's DLPNO, with MP2's correction to the basis limit and ωB97M-V's solvation. The separate reactants are the cluster alone, and the etchant with its waters, each at 1 mol/L but for water, which is pure. Every method's barrier is along the path whose top is the lowest found by ωB97M-V, though it may start from a minimum beside that path, and every method's highest free energy is on that same path, which needn't be the lowest by the other methods. These calculations missed their check against measurements. ωB97M-V's barriers are 13 kJ/mol (17%) off on average for molecules in water, and order 49 of 53 clearly different pairs rightly, but its differences are about as far off as the measured ones are large. Against films' etch rates it's 27 kJ/mol (30%) off for Si, Ge and their compounds, and 44 (54%) too low for metals' oxides. It orders only 24 of 35 clear pairs of films rightly, and wrongly makes nitride faster than silica in dilute HF, and Ge slower than Si in H₂O₂."], "members": [{"member": "no further water molecules", "ωB97M-V": 174.1, "PBE0-D3(BJ)": 174.6, "r²SCAN-D4": 173.5, "LC-ωPBE-D3(BJ)": 191.1, "CCSD(T)": 186.3, "ωB97M-V in C-PCM": 177.0}, {"member": "1 further water molecule", "ωB97M-V": 154.2, "PBE0-D3(BJ)": 152.2, "r²SCAN-D4": 149.9, "LC-ωPBE-D3(BJ)": 169.0, "CCSD(T)": 167.2, "ωB97M-V in C-PCM": 157.3}, {"member": "2 further water molecules", "ωB97M-V": 145.6, "PBE0-D3(BJ)": 141.5, "r²SCAN-D4": 138.5, "LC-ωPBE-D3(BJ)": 160.6, "CCSD(T)": 160.6, "ωB97M-V in C-PCM": 155.6}, {"member": "3 further water molecules", "ωB97M-V": 132.0, "PBE0-D3(BJ)": 127.3, "r²SCAN-D4": 124.6, "LC-ωPBE-D3(BJ)": 141.9, "CCSD(T)": 149.2, "ωB97M-V in C-PCM": 143.1}, {"member": "4 further water molecules", "ωB97M-V": 127.1, "PBE0-D3(BJ)": 123.1, "r²SCAN-D4": 120.4, "LC-ωPBE-D3(BJ)": 137.6, "CCSD(T)": 143.1, "ωB97M-V in C-PCM": 140.3}, {"member": "6 further water molecules", "ωB97M-V": 120.1, "PBE0-D3(BJ)": 115.3, "r²SCAN-D4": 113.6, "LC-ωPBE-D3(BJ)": 130.4, "CCSD(T)": 136.1, "ωB97M-V in C-PCM": 128.2}], "agreement": {"margin": 4.0, "all methods": {"on_each_member's_sign": {"agree": 6, "disagree": 0}, "on_each_pair's_order": {"agree": 13, "disagree": 0, "too_close_to_tell": 2}}, "PBE0-D3(BJ) against ωB97M-V": {"on_each_member's_sign": {"agree": 6, "disagree": 0}, "on_each_pair's_order": {"agree": 15, "disagree": 0}, "mean_difference": -3.18, "mean_absolute_difference_as_percent_of_the_mean_size": 2.4, "mean_absolute_difference_in_changes_between_members_as_percent_of_their_mean_size": 9.5}, "r²SCAN-D4 against ωB97M-V": {"on_each_member's_sign": {"agree": 6, "disagree": 0}, "on_each_pair's_order": {"agree": 15, "disagree": 0}, "mean_difference": -5.43, "mean_absolute_difference_as_percent_of_the_mean_size": 3.8, "mean_absolute_difference_in_changes_between_members_as_percent_of_their_mean_size": 11.7}, "LC-ωPBE-D3(BJ) against ωB97M-V": {"on_each_member's_sign": {"agree": 6, "disagree": 0}, "on_each_pair's_order": {"agree": 15, "disagree": 0}, "mean_difference": 12.9, "mean_absolute_difference_as_percent_of_the_mean_size": 9.1, "mean_absolute_difference_in_changes_between_members_as_percent_of_their_mean_size": 14.8}, "CCSD(T) against ωB97M-V": {"on_each_member's_sign": {"agree": 6, "disagree": 0}, "on_each_pair's_order": {"agree": 15, "disagree": 0}, "mean_difference": 14.9, "mean_absolute_difference_as_percent_of_the_mean_size": 10.5, "mean_absolute_difference_in_changes_between_members_as_percent_of_their_mean_size": 9.6}, "ωB97M-V in C-PCM against ωB97M-V": {"on_each_member's_sign": {"agree": 6, "disagree": 0}, "on_each_pair's_order": {"agree": 13, "disagree": 0, "too_close_to_tell": 2}, "mean_difference": 8.07, "mean_absolute_difference_as_percent_of_the_mean_size": 5.7, "mean_absolute_difference_in_changes_between_members_as_percent_of_their_mean_size": 21.2}}}]}